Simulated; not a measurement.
{"material": "amorphous Si₇₄La₂₆ oxide", "family": "silicate, aluminate and oxynitride glasses", "design": {"Al": 0, "Mg": 0, "Sr": 0, "La": 26, "Y": 0, "Sc": 0, "Ta": 0, "Ti": 0, "nitrogen": 0}, "nominal_atomic_percent": {"Si": 25.78, "La": 9.06, "O": 65.16}, "method": "One small cell of this glass, which a learned potential quenched from the melt. r²SCAN in the DFT code relaxed the atoms without spin, in a cell whose volume the potential had set, and HSE06 was run on the result. A gap lies between a cell's highest filled and lowest empty levels at Γ, so tail and defect states count. The formation energy is from the elements' crystals and O₂ and N₂ molecules, with no correction. The quench is many orders of magnitude faster than any real melt's, and the glass has no hydrogen or pores, so a deposited film may be denser or lighter. This composition may crystallise or unmix when it is really melted.", "check_against_measurements": "None of these values has been checked against measurements.", "atoms_in_the_cell": {"La": 8, "O": 54, "Si": 21}, "shows_crystalline_order": false, "formation_energy_ev_per_atom": -3.131, "r2scan_gap_ev": 4.063, "hse06_gap_ev": 5.763, "relaxation": {"converged": true, "steps": 10, "energy_change_ev": -0.199, "largest_force_left_ev_per_angstrom": 0.045}, "structure_from_the_learned_potential": {"cubic_cell_side_angstrom": 10.796, "positions_angstrom": {"La": [[3.146, 5.448, 6.764], [3.499, 10.013, 0.731], [9.573, 7.686, 8.265], [5.085, 9.33, 7.313], [7.558, 2.599, 0.029], [2.741, 1.264, 4.289], [10.547, 4.377, 3.252], [7.625, 6.829, 4.628]], "O": [[3.688, 1.075, 8.559], [6.577, 8.935, 5.458], [7.823, 3.91, 8.159], [6.569, 10.504, 3.179], [0.494, 7.994, 2.754], [7.601, 2.078, 2.589], [9.829, 2.788, 4.538], [2.149, 10.486, 6.998], [10.424, 9.598, 7.408], [3.867, 3.245, 5.348], [9.807, 5.935, 5.039], [7.362, 8.952, 8.517], [5.534, 2.169, 7.141], [1.24, 2.467, 0.2], [9.07, 0.092, 2.192], [9.759, 2.753, 9.325], [2.212, 10.024, 9.684], [0.924, 8.989, 5.17], [0.99, 1.355, 8.666], [7.724, 4.739, 3.41], [6.347, 2.81, 4.662], [3.732, 3.767, 8.263], [1.317, 4.809, 5.321], [4.368, 5.772, 2.931], [5.292, 8.213, 3.392], [8.518, 0.553, 4.727], [9.561, 3.872, 0.936], [1.516, 2.801, 2.848], [5.634, 2.478, 9.767], [7.701, 10.295, 0.032], [3.187, 4.021, 1.204], [2.165, 10.067, 3.098], [4.194, 7.426, 7.059], [5.075, 5.658, 0.435], [4.512, 10.451, 4.891], [10.259, 4.242, 7.129], [9.094, 1.879, 6.937], [5.265, 9.636, 9.925], [9.718, 6.322, 1.614], [7.904, 6.342, 7.007], [3.293, 1.393, 1.701], [6.859, 7.676, 10.769], [5.699, 3.649, 2.084], [8.636, 8.155, 3.116], [6.147, 5.818, 8.893], [5.881, 4.705, 6.455], [9.769, 5.976, 9.805], [7.583, 5.182, 0.208], [9.81, 8.83, 0.727], [0.615, 6.544, 7.2], [3.519, 7.895, 1.464], [0.283, 0.694, 5.548], [10.07, 0.64, 10.675], [2.764, 7.579, 3.981]], "Si": [[5.367, 3.194, 5.897], [9.636, 1.503, 5.439], [6.956, 5.211, 7.62], [6.794, 9.154, 10.006], [9.201, 10.331, 0.695], [0.673, 10.073, 6.328], [6.38, 6.156, 10.461], [0.166, 1.821, 9.973], [4.61, 2.455, 8.515], [5.715, 9.581, 4.246], [2.313, 2.652, 1.437], [1.587, 8.7, 3.723], [2.243, 0.323, 8.53], [6.856, 3.417, 3.25], [3.968, 7.366, 2.895], [0.075, 5.435, 6.161], [9.825, 7.89, 2.103], [4.545, 4.754, 1.664], [7.933, 0.574, 3.239], [9.249, 5.347, 0.37], [9.27, 3.212, 7.814]]}}, "structure_relaxed_by_dft": {"cubic_cell_side_angstrom": 10.796, "positions_angstrom": {"La": [[3.1, 5.457, 6.805], [3.475, 10.013, 0.682], [9.573, 7.659, 8.196], [5.084, 9.269, 7.303], [7.561, 2.675, 0.037], [2.762, 1.243, 4.235], [10.561, 4.408, 3.257], [7.619, 6.82, 4.584]], "O": [[3.669, 1.094, 8.682], [6.599, 8.934, 5.437], [7.815, 3.889, 8.164], [6.56, 10.517, 3.174], [0.526, 7.947, 2.806], [7.564, 2.094, 2.594], [9.813, 2.782, 4.509], [2.181, 10.543, 6.991], [10.461, 9.61, 7.405], [3.841, 3.221, 5.38], [9.803, 5.985, 5.02], [7.367, 8.845, 8.524], [5.507, 2.129, 7.184], [1.248, 2.427, 0.202], [9.045, 0.14, 2.161], [9.765, 2.765, 9.315], [2.149, 10.012, 9.654], [1.016, 9.023, 5.179], [0.987, 1.373, 8.649], [7.698, 4.709, 3.434], [6.314, 2.771, 4.698], [3.75, 3.779, 8.318], [1.284, 4.797, 5.277], [4.376, 5.793, 2.915], [5.318, 8.22, 3.367], [8.519, 0.554, 4.715], [9.585, 3.916, 0.933], [1.497, 2.794, 2.84], [5.651, 2.465, 9.811], [7.741, 10.223, 10.795], [3.156, 4.027, 1.221], [2.174, 10.046, 3.02], [4.216, 7.376, 7.026], [5.061, 5.591, 0.413], [4.506, 10.423, 4.863], [10.22, 4.294, 7.111], [9.114, 1.895, 6.918], [5.286, 9.66, 9.905], [9.692, 6.351, 1.649], [7.871, 6.317, 6.956], [3.31, 1.405, 1.711], [6.787, 7.659, 0.012], [5.638, 3.632, 2.148], [8.666, 8.228, 3.136], [6.192, 5.813, 8.905], [5.863, 4.666, 6.48], [9.716, 6.044, 9.826], [7.576, 5.182, 0.261], [9.89, 8.865, 0.78], [0.659, 6.545, 7.157], [3.542, 7.898, 1.436], [0.279, 0.696, 5.533], [10.074, 0.639, 10.658], [2.816, 7.597, 3.979]], "Si": [[5.335, 3.157, 5.939], [9.639, 1.512, 5.419], [6.949, 5.196, 7.613], [6.785, 9.107, 9.991], [9.216, 10.327, 0.685], [0.706, 10.096, 6.336], [6.373, 6.133, 10.474], [0.169, 1.821, 9.96], [4.603, 2.457, 8.561], [5.725, 9.575, 4.239], [2.307, 2.64, 1.451], [1.635, 8.702, 3.721], [2.239, 0.338, 8.535], [6.814, 3.404, 3.296], [3.989, 7.392, 2.866], [0.079, 5.456, 6.122], [9.854, 7.909, 2.143], [4.525, 4.745, 1.675], [7.917, 0.589, 3.227], [9.247, 5.395, 0.387], [9.281, 3.236, 7.801]]}}, "run_times": ["a learned potential's quench at 7 K/ps in LAMMPS, 4 melts to a run, 4 runs (399 atoms): 2,547 to 3,945 s each on 4 vCPUs (AMD EPYC, Intel Xeon).", "a learned potential's quench of 6 small cells in LAMMPS (83 atoms): 180 s on 4 vCPUs (AMD EPYC).", "r²SCAN relaxation, 6 runs (78 to 83 atoms): 51 to 216 s each on 16 vCPUs (Intel Xeon).", "r²SCAN single point, 6 runs (78 to 83 atoms): 8 to 17 s each on 16 vCPUs (Intel Xeon).", "HSE06 single point, 6 runs (78 to 83 atoms): 18 to 41 s each on 16 vCPUs (Intel Xeon)."]}